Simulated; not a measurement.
{"film": "amorphous In–Ga–Zn oxide (In:Ga:Zn = 1:1:2)", "defect": "an added H₂ molecule", "series": "H₂ molecules in amorphous In–Ga–Zn oxide (In:Ga:Zn = 1:1:2), from site to site", "method": "Plane-wave PAW DFT in our DFT code, at the one k-point (¼, ¼, ¼) and at the film's own fixed lattice. r²SCAN found the structures, with the middle of a smooth cutoff at 330 eV in the searches and then at 540 eV. HSE06, DD-PBE0 and HISS are single points at those structures, at 510 eV. DD-PBE0 has 1/ε∞ = 0.28 of exact exchange, by the film's calculated ε∞, and HISS is a double range-separated hybrid. An even number of electrons was relaxed without spin, and then tested for a lower magnetic state in r²SCAN, but in the hybrids only at saddles with a narrow gap. \"HSE06, relaxed\" is no single point, but has each structure converged again in HSE06. At each charge DFT relaxed starting structures about the site, and for a full shell that stayed there a learned potential proposed more. The lowest form at the site was taken, which needn't be the lowest in the cell. Where hops were searched, it then settled, step by step, into any lower minimum that it reaches with its electrons kept, either over less than 0.2 eV or, if that minimum is no hop away, by a way no higher than its lowest hop. Values are for the settled form unless they say otherwise. Only intact H₂ was searched, and a split pair may lie lower. Its turning is treated as a harmonic vibration, which is crude in a wide void. A hop moves an O or H by over 1.5 Å to another site, or changes what an H is bonded to. It keeps any trapped electrons at every minimum and saddle on its way, and in r²SCAN has a barrier back of at least 0.15 eV. Its barrier is r²SCAN's highest saddle over the start, with no zero-point energy or correction for images. Where it has several, those within 0.1 eV of that one were tested too, and some lower ones, as where its prefactor is large. Its rate adds the waiting time over any of them that lengthens the wait by a quarter or more in some method. An untested one may still be the slowest. A rate is along that one way, and counts no time in any minimum but the start. A hop's end may fall further. A single hop may be undone, so these aren't the activation energies of diffusion. Climbing-image nudged elastic bands (NEBs) ran towards the likeliest neighbouring minima. A saddle was sought at each hump, and any that converged was relaxed down both sides, until saddles, or NEBs with no hump, joined the two ends, or a few rounds had run. The lowest hops found are given, with each sort of end in turn. Rates are from harmonic transition-state theory with quantum modes and no thermal expansion, times Skodje and Truhlar's tunnelling factor for a parabolic barrier. A prefactor is one saddle's rate divided by exp(−barrier/kT), so it includes the zero-point energy, which the barrier leaves out. Every method's rate has r²SCAN's prefactor, in which any other mode within 15 cm⁻¹ of zero counts as 15. The modes are the whole cell's, at the lower cutoff. Structures and charges are r²SCAN's. In, Ga and Zn count as bonded to O within 2.65, 2.35 and 2.5 Å, and to H within 2.45, 2.2 and 2.25. A bond to O is broken or made if it passes that by 0.15 Å on both sides. Coordinates are in Å from the O, the vacant site, the H or the middle of two H.", "film's_making": "The film is modelled by 8 cubic, periodic and stoichiometric cells of 162 atoms, with no surface and no hydrogen of their own. A learned potential cooled each from a melt, at 30 K/ps from 1,900 to 700 K, at no pressure. Most compositions were cooled more slowly, but those like this one then tend to crystallise. r²SCAN relaxed the cells to zero pressure, though a cube keeps a shear stress of about 1 GPa, and aged them: it put a vacancy (neutral, and +2) or a proton at each O, or a hydride beside each metal atom, relaxed, undid that and relaxed again, and kept any form that was over 0.04 eV lower with no O–O or metal–metal bond. A wider search can still find lower ones. A sputtered or ALD film isn't made so, and its structure may differ.", "known_errors": "At 34 sites r²SCAN's search was repeated with twice the effort and another seed. Of their 50 lowest barriers, 37 stayed within 0.05 eV. The rest moved by a median of 24%, and three several-fold, mostly as the defect began in another form. At the full cutoff and with opposite finite differences, 12 hops' r²SCAN prefactors moved by 0.08 of a decade (root mean square; 20%), but the harmonic approximation itself wasn't tested. Converged again in cells eight times as large, in r²SCAN at the lower cutoff, 61 barriers moved by 0.10 eV (root mean square; 12% of their mean), and most where the defect rearranges the film widely. Nine more had saddles whose filled level lay over r²SCAN's conduction edge or within 0.3 eV of it, and at least four of those ionised. Even with their electrons kept at the defect, the nine fell by 25% on average (17% in HSE06 at those structures), and two by over 75%. At the same structures, 31 r²SCAN barriers differed in VASP by 0.05 eV (root mean square; 6%). Against the RPA at the same structures, 36 barriers of defects with H were on average 12% lower in r²SCAN, and 7 to 8% in HSE06 and DD-PBE0, while HISS's scattered by 12%. For 24 of bare vacancies, the root mean square difference was 5% in HSE06 and DD-PBE0, 10% in r²SCAN and 14% in HISS.", "lab_check": "We found no measured barrier or rate that is known to be this defect's, so these values are unchecked. Models of films' anneals and transistors' drift that were built on like calculations have missed their tests against measurements.", "cell": {"atoms": "In18 Ga18 Zn36 O90", "side_Å": 12.8, "film's_density_g/cm³": 5.67}, "site": "cell 6, site 84, an O that was chosen beside its cell's widest void", "charges": [{"charge": "0", "start": {"hydrogen_is": "H₂", "hydrogen": [{"nearest_O_Å": 2.527, "other_H_Å": 0.75, "Bader_charge_e": 0.0}, {"nearest_O_Å": 2.6, "other_H_Å": 0.75, "Bader_charge_e": -0.02}]}, "search": "66 relaxations at neighbouring places, 27 NEBs and 35 saddles", "hops": [{"hop": "from H₂ to one H on metal and a hydroxyl", "saddles_on_the_way": 3, "H_moves_Å": [1.42, 2.97], "film's_change": {"furthest_move": "O by 0.93 Å", "move_over_0.5_Å": "5 O, 2 Zn and 1 In", "bonds_broken": "2 In–O and 2 Zn–O", "bonds_made": "2 In–O and 2 Zn–O"}, "saddle": {"its_unstable_mode_moves_most": "H", "hydrogen": [{"nearest_O_Å": 2.341, "its_metals": "In at 2.03 Å (4 O)", "other_H_Å": 0.862, "Bader_charge_e": -0.31}, {"nearest_O_Å": 1.488, "its_metals": "In at 2.44 Å (4 O)", "other_H_Å": 0.862, "Bader_charge_e": 0.29}], "atoms_within_3.5_Å_of_the_moving_H_xyz": "H 0.00 0.00 0.00; H 0.17 -0.78 -0.33; O -0.05 1.41 0.48; Zn 1.39 1.65 -0.80; In -1.41 -1.99 0.08; O -2.48 -0.15 0.72; Ga -1.63 1.29 1.68; Zn 1.05 1.31 2.13; O 0.88 0.85 -2.51; O -0.51 0.14 2.88; O 2.00 -0.57 2.13; O -0.28 -2.67 1.74; Ga 0.51 -1.44 2.87; O 3.16 1.01 -0.24; Zn 3.24 -0.80 0.67; O -1.69 -2.37 -1.91", "imaginary_wavenumber_cm⁻¹": 416}, "end": {"hydrogen_is": "one H on metal and a hydroxyl", "hydrogen": [{"nearest_O_Å": 2.536, "its_metals": "In at 1.78 Å (4 O)", "other_H_Å": 1.576, "Bader_charge_e": -0.41}, {"nearest_O_Å": 0.988, "next_O_Å": 2.49, "between_those_O_Å": 2.88, "nearest_O's_metals": "Zn at 2.01 Å (4 O), Zn at 2.04 Å (5 O), Ga at 2.17 Å (5 O)", "other_H_Å": 1.576, "Bader_charge_e": 0.56}]}, "end_over_the_start_eV": {"r²SCAN": 0.02, "HSE06": -0.09, "DD-PBE0": -0.1, "HISS": -0.12, "HSE06, relaxed": -0.09}, "barrier_eV": {"r²SCAN": 0.56, "HSE06": 0.57, "DD-PBE0": 0.57, "HISS": 0.61, "HSE06, relaxed": 0.56}, "barrier's_range_across_methods": {"eV": 0.05, "percent_of_their_mean": 9}, "zero-point_change_eV": 0.06, "rates": {"100 °C": {"prefactor_THz": 0.094, "log10_of_the_rate_per_second": {"r²SCAN": 3.4, "HSE06": 3.3, "DD-PBE0": 3.2, "HISS": 2.7, "HSE06, relaxed": 3.4}, "range_in_decades": 0.7, "H's_rate_over_D's": 1.4}, "250 °C": {"prefactor_THz": 0.086, "log10_of_the_rate_per_second": {"r²SCAN": 5.6, "HSE06": 5.5, "DD-PBE0": 5.4, "HISS": 5.0, "HSE06, relaxed": 5.5}, "range_in_decades": 0.5, "H's_rate_over_D's": 1.5}, "400 °C": {"prefactor_THz": 0.075, "log10_of_the_rate_per_second": {"r²SCAN": 6.7, "HSE06": 6.6, "DD-PBE0": 6.6, "HISS": 6.3, "HSE06, relaxed": 6.7}, "range_in_decades": 0.4, "H's_rate_over_D's": 1.5}}}, {"hop": "from H₂ to one H on metal and a hydroxyl", "saddles_on_the_way": 2, "H_moves_Å": [1.21, 1.63], "film's_change": {"furthest_move": "Zn by 0.81 Å", "move_over_0.5_Å": "2 Zn", "bonds_broken": "2 Zn–O", "bonds_made": "1 Zn–O"}, "saddle": {"its_unstable_mode_moves_most": "H", "hydrogen": [{"nearest_O_Å": 2.244, "its_metals": "Zn at 1.85 Å (3 O)", "other_H_Å": 0.967, "Bader_charge_e": -0.41}, {"nearest_O_Å": 1.281, "next_O_Å": 2.51, "between_those_O_Å": 2.81, "nearest_O's_metals": "Ga at 1.91 Å (4 O), Zn at 2.05 Å (5 O), In at 2.13 Å (5 O)", "other_H_Å": 0.967, "Bader_charge_e": 0.39}], "atoms_within_3.5_Å_of_the_moving_H_xyz": "H 0.00 0.00 0.00; H 0.34 0.57 -0.70; O -0.59 -0.76 0.84; Ga -0.23 0.13 2.49; In -2.37 -0.75 -0.33; O 1.28 1.06 1.88; Zn 2.46 0.79 0.34; Zn 0.30 2.39 -1.02; Zn -0.11 -2.74 0.56; O -1.37 1.60 2.47; O -0.84 3.31 0.28; O -3.21 1.18 0.32; O 2.25 2.57 -0.60; Zn 0.25 2.83 1.99; O -2.46 -0.76 -2.35", "imaginary_wavenumber_cm⁻¹": 718}, "end": {"hydrogen_is": "one H on metal and a hydroxyl", "hydrogen": [{"nearest_O_Å": 2.43, "its_metals": "Zn at 1.72 Å (3 O), Zn at 1.99 Å (4 O)", "other_H_Å": 1.432, "Bader_charge_e": -0.48}, {"nearest_O_Å": 1.007, "next_O_Å": 2.42, "between_those_O_Å": 2.79, "nearest_O's_metals": "Ga at 1.97 Å (4 O), Zn at 2.12 Å (5 O), In at 2.19 Å (5 O)", "other_H_Å": 1.432, "Bader_charge_e": 0.57}]}, "end_over_the_start_eV": {"r²SCAN": 0.49, "HSE06": 0.49, "DD-PBE0": 0.51, "HISS": 0.63, "HSE06, relaxed": 0.49}, "barrier_eV": {"r²SCAN": 0.68, "HSE06": 0.73, "DD-PBE0": 0.76, "HISS": 0.89, "HSE06, relaxed": 0.72}, "barrier's_range_across_methods": {"eV": 0.22, "percent_of_their_mean": 29}, "zero-point_change_eV": -0.03, "rates": {"100 °C": {"prefactor_THz": 4.7, "log10_of_the_rate_per_second": {"r²SCAN": 3.6, "HSE06": 2.8, "DD-PBE0": 2.3, "HISS": 0.6, "HSE06, relaxed": 2.9}, "range_in_decades": 3.0, "H's_rate_over_D's": 2.5}, "250 °C": {"prefactor_THz": 2.2, "log10_of_the_rate_per_second": {"r²SCAN": 5.8, "HSE06": 5.3, "DD-PBE0": 5.0, "HISS": 3.7, "HSE06, relaxed": 5.4}, "range_in_decades": 2.1, "H's_rate_over_D's": 2.2}, "400 °C": {"prefactor_THz": 1.4, "log10_of_the_rate_per_second": {"r²SCAN": 7.1, "HSE06": 6.7, "DD-PBE0": 6.4, "HISS": 5.5, "HSE06, relaxed": 6.7}, "range_in_decades": 1.6, "H's_rate_over_D's": 2.0}}}, {"hop": "H₂ moves to another place", "saddles_on_the_way": 2, "H_moves_Å": [3.51, 4.63], "film's_change": {"furthest_move": "Zn by 0.49 Å", "bonds_broken": "1 Zn–O", "bonds_made": "1 Zn–O"}, "saddle": {"its_unstable_mode_moves_most": "H", "hydrogen": [{"nearest_O_Å": 2.029, "other_H_Å": 0.74, "Bader_charge_e": 0.04}, {"nearest_O_Å": 2.23, "other_H_Å": 0.74, "Bader_charge_e": -0.06}], "atoms_within_3.5_Å_of_the_moving_H_xyz": "H 0.00 0.00 0.00; H -0.03 0.46 0.58; O 1.33 -1.65 0.68; O 1.45 0.84 -1.48; Zn -0.54 -1.60 1.61; Ga -0.51 1.46 -1.78; Ga 1.88 -1.06 -1.03; O -1.42 0.21 2.04; O -1.41 2.11 -0.25; O -1.20 -0.11 -2.28; Ga -2.52 1.10 0.86; O -1.43 -2.54 0.26; Zn 2.17 2.04 0.01; O 0.79 -2.05 -2.12; Ga -0.50 -3.10 -1.23", "imaginary_wavenumber_cm⁻¹": 389}, "end": {"hydrogen_is": "H₂", "hydrogen": [{"nearest_O_Å": 2.186, "its_metals": "Zn at 2.17 Å (4 O)", "other_H_Å": 0.744, "Bader_charge_e": -0.06}, {"nearest_O_Å": 2.108, "other_H_Å": 0.744, "Bader_charge_e": 0.03}]}, "end_over_the_start_eV": {"r²SCAN": 0.79, "HSE06": 0.82, "DD-PBE0": 0.81, "HISS": 0.82, "HSE06, relaxed": 0.81}, "barrier_eV": {"r²SCAN": 1.03, "HSE06": 1.08, "DD-PBE0": 1.09, "HISS": 1.14, "HSE06, relaxed": 1.08}, "barrier's_range_across_methods": {"eV": 0.1, "percent_of_their_mean": 10}, "zero-point_change_eV": 0.06, "rates": {"100 °C": {"prefactor_THz": 0.21, "log10_of_the_rate_per_second": {"r²SCAN": -2.6, "HSE06": -3.3, "DD-PBE0": -3.4, "HISS": -4.0, "HSE06, relaxed": -3.3}, "range_in_decades": 1.4, "H's_rate_over_D's": 1.0}, "250 °C": {"prefactor_THz": 0.27, "log10_of_the_rate_per_second": {"r²SCAN": 1.5, "HSE06": 1.0, "DD-PBE0": 1.0, "HISS": 0.5, "HSE06, relaxed": 1.0}, "range_in_decades": 1.0, "H's_rate_over_D's": 1.2}, "400 °C": {"prefactor_THz": 0.31, "log10_of_the_rate_per_second": {"r²SCAN": 3.8, "HSE06": 3.4, "DD-PBE0": 3.4, "HISS": 3.0, "HSE06, relaxed": 3.4}, "range_in_decades": 0.8, "H's_rate_over_D's": 1.2}}}]}], "note_on_the_runs": "A run of rough relaxations has up to four, with the time of all and the steps of the longest.", "run_times": ["rough r²SCAN relaxations of a search, in our DFT code, 18 runs (164 atoms): 89 to 585 s each on 8 vCPUs (AMD EPYC, Intel Xeon).", "rough r²SCAN bands, with their saddles and descents, in our DFT code, 27 runs (164 atoms): 266 to 2,164 s each on 8 vCPUs (AMD EPYC, Intel Xeon).", "r²SCAN saddle search and single point, in our DFT code, 3 runs (164 atoms): 330 to 354 s each on 8 vCPUs (AMD EPYC).", "single points in HSE06, DD-PBE0, HISS, with the search for lower states, in our DFT code, 6 runs (164 atoms): 36 to 77 s each on one H200.", "HSE06 saddle search and single point, in our DFT code, 3 runs (164 atoms): 29 to 40 s each on one H200.", "r²SCAN relaxation and single point, in our DFT code, 3 runs (164 atoms): 218 to 235 s each on 8 vCPUs (AMD EPYC).", "HSE06 relaxation and single point, in our DFT code, 3 runs (164 atoms): 24 to 31 s each on one H200.", "the whole cell's rough r²SCAN force constants, by finite differences, in our DFT code, 4 runs (164 atoms): 171 to 232 s each on one H200."]}